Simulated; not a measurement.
{"material": "Pnma Ni₂Ge(001) on Pmc2₁ ScAlN₂(100) [wurtzite (11-20)]", "family": "metals on semiconductors and insulators", "design": {"substrate": "ScAlN2", "film": "Ni2Ge", "fit": 1}, "method": "One abrupt interface between two stoichiometric slabs in vacuum, at 0 K, with the film strained to the substrate. Indices are on the axes of each space group's standard setting. Each crystal was relaxed beforehand in r²SCAN+rVV10 in VASP. The learned potential PET-MAD ranked its faces and endings, and with D3 chose the arrangement, and but for magnetic metals and some other magnets set the film's thinning and inner displacements and each slab's far face, which DFT holds as they are. r²SCAN+rVV10 in our DFT code (PAW, 480 eV, dipole correction) relaxed up to 6 Å on each side of the interface, and the same atoms of each slab alone, for up to three pairs of endings. The values are those of the pair with the highest work of separation less the cost of its two cuts, which is the potential's less what the bare slabs gain in DFT. Band edges are those of the unstrained bulk crystals in HSE06, plus any spin–orbit shift from r²SCAN in VASP, lined up by the atoms' potentials in each slab's middle, and followed to the interface along any field there.", "check_against_measurements": {"summary": "The barriers were compared with published measurements on 249 pairs, whatever face was measured and with a pair's two barriers related by its measured gap, and were 0.45 eV off for electrons and 0.53 for holes (root mean square), with the largest misses on wide gaps. Their differences between two substrates under one metal beat predicting none, though for electrons only narrowly without the gaps of over 5 eV, but those between two metals on one substrate didn't: they were 0.44 eV off against 0.38, though 70% of those measured at 0.2 eV or more had the right sign. The works were compared with those of 62 pairs, mostly from liquid drops on ceramics or glass and then raised by 28% (the median by which the solid metals' calculated surface energies exceed their liquids' measured surface tensions), and were 0.76 J/m² too high on average, most of all on nitrides, SiC and diamond, and their differences were worse than predicting none (1.04 against 0.54 J/m²). The dipole is unchecked. Where two metals' barriers were calculated to differ by 0.65 eV or more, the measured difference was typically a third of that, so a ranking of metals is the calculation's, and may not hold in real contacts. The 25 electron barriers that were calculated at 0.6 eV or less, with 1.5 eV or more for holes, were 0.5 eV too low on average. About a fifth of the library was added after this comparison: most of its magnets, ordered alloys and semimetals, every crystal of over 24 atoms, and those with Pr, Nd or a noble gas. Eleven electron barriers with those metals, seven of them Cr's, were then 0.77 eV off, or 0.43 without Cr on BN, which was 2.2 eV too low. Three more were stopped unfinished.", "properties": {"electron barrier": {"bar": "missed, with an error in a change of substrate of 0.63 eV, against a bar of 0.40 and 1.31 for predicting no change", "least_change_taken_as_resolved": "0.65 eV"}, "hole barrier": {"bar": "missed, with an error in a change of substrate of 0.80 eV, against a bar of 0.40 and 1.71 for predicting no change", "least_change_taken_as_resolved": "0.8 eV"}}, "failed": {"a barrier's change between two metals on one substrate": "an error of 0.44 eV, against a bar of 0.40 and 0.38 for predicting no change", "work of separation": "an error in a change of 1.04 J/m², against a bar of 0.45 and 0.54 for predicting no change"}}, "known_limit": "Against measurements of liquid metals on crystals with a gap, this method's works of separation did worse than predicting no change. They are those of ideal, clean faces, and can be many times the measured ones, above all on diamond, SiC and nitrides.", "warnings": ["Under this face, ScAlN₂'s ordered cell has planes with unlike shares of Sc and Al, where a random alloy's are alike. So its bare levels and the values belong to this ordering and ending, and needn't be the alloy's.", "ScAlN₂ is a small ordered cell, which stands for a crystal whose mixed atoms are usually disordered. Its gap and band edges may differ from a random one's by a few tenths of an eV.", "Nothing tests how far the two crystals would react in time, or whether this interface could be grown. Other faces, endings or oxygen contents can give very different values."], "caution": "Some of these results are doubtful; see the notes after them.", "substrate": {"formula": "ScAlN2", "space_group": "Pmc2_1", "lattice_lengths_A": [3.322, 5.916, 4.934], "face": "(100)", "cells_in_the_ending": 1, "outer_planes_before_relaxing": "Sc₂N₂, Al₂N₂ at 1.7 Å", "on_the_relaxed_bare_face": "each element's outermost atom lies at a depth of 0.0 Å for Sc, 0.1 Å for N and 1.7 Å for Al", "hse06_gap_eV": 4.21, "r2scan_rvv10_gap_without_spin_orbit_coupling_eV": 3.37, "spin_orbit_coupling_included": false, "bare_ionisation_energy_eV": 3.92, "bare_electron_affinity_eV": -0.29}, "film": {"formula": "Ni2Ge", "space_group": "Pnma", "lattice_lengths_A": [5.055, 3.787, 7.165], "face": "(001)", "cells_in_the_ending": 1, "outer_planes_before_relaxing": "Ni, Ni at 0.6 Å, Ge at 1.3 Å, Ni at 1.7 Å", "on_the_relaxed_bare_face": "each element's outermost atom lies at a depth of 0.0 Å for Ni and 0.5 Å for Ge", "note": "The lattice lengths are the unstrained crystal's, and the bare levels the strained film's.", "bare_work_function_eV": 4.81}, "fit": "3 cells of Ni₂Ge(001) on 2 of ScAlN₂(100), with [100] along [001], in 58.4 Å² and 168 atoms; the film is strained by +4.2% and −2.4% in the plane and −0.8% along its normal", "values": {"electron_barrier_eV": 2.72, "hole_barrier_eV": 1.49, "work_of_separation_J_per_m2": 2.3, "shortest_distance_across_A": 1.8, "interface_dipole_eV": 2.38}, "standard_errors": {"work_of_separation_J_per_m2": 0.07, "electron_barrier_eV": 0.5, "hole_barrier_eV": 0.5, "interface_dipole_eV": 0.95, "shortest_distance_across_A": 0.08}, "definitions": {"electron_barrier_eV": "The substrate's conduction edge less the Fermi level.", "hole_barrier_eV": "The Fermi level less the substrate's valence edge.", "work_of_separation_J_per_m2": "The energy to part the interface into two relaxed slabs, with the film still strained.", "shortest_distance_across_A": "The shortest distance between an atom of the substrate and one of the film.", "interface_dipole_eV": "How far joining raises the film's levels against the substrate's, from where a common vacuum level puts them.", "standard_errors": "Rough allowances for tied endings, a field in a slab, charge in r²SCAN's bands or a semimetal's gap on the k-mesh. They aren't statistical, and leave out the method's own error."}, "search": ["the learned potential PET-MAD, with D3's dispersion, relaxed 96 placings of 6 pairs of endings, and has a work of separation of 2.32 J/m² for this one", "ScAlN₂ ends, before relaxing and in one cell of its face, in Sc₂N₂, Al₂N₂ at 1.7 Å", "Ni₂Ge ends, before relaxing and in one cell of its face, in Ni, Ni at 0.6 Å, Ge at 1.3 Å, Ni at 1.7 Å", "ScAlN₂'s indices are on its ordered cell's axes, and its (100) is the (11-20) face of its parent wurtzite"], "other_endings": ["in the same DFT with ScAlN₂ ending in Al₂N₂, Sc₂N₂ at 1.7 Å, which ranks 0.14 J/m² behind: electron barrier 1.71 eV, hole barrier 2.50 eV, dipole +0.47 eV and work of separation 2.17 J/m², with a bare ionisation energy of 6.84 eV for ScAlN₂ and Ni–N nearest across (its joined cell's furthest atom, of Ge, moved 0.69 Å; less sure, for a field in a slab and states deep in a bare slab's gap)", "in the same DFT with Ni₂Ge ending in Ni, Ge at 0.4 Å, Ni at 1.1 Å, Ni at 1.7 Å, which ranks 0.41 J/m² behind: electron barrier 2.33 eV, hole barrier 1.88 eV, dipole +2.65 eV and work of separation 1.87 J/m², with a bare work function of 4.69 eV for Ni₂Ge and Ni–N nearest across (its joined cell's furthest atom, of Ni, moved 1.42 Å; less sure, for states deep in a bare slab's gap and a rearranged joined cell)", "another pair of endings ties with the first, in this ranking or in the potential's alone, so its values could have come first"], "bonding": "shortest distance across 1.80 Å (Ni–N, the film's atom first); contacts within 1.17 times their covalent radii and 0.7 Å of both atoms' shortest: Ni–N 6.9 per nm² at 1.80–1.98 Å, Ni–Sc 5.1 per nm² at 2.51–3.33 Å, Ge–Sc 6.9 per nm² at 3.03–3.23 Å", "structure": {"cell_A": [[4.934, 0.0, 0.0], [0.0, 11.831, 0.0], [0.0, 0.0, 48.0]], "symbols": "Al Al N N Sc Sc N N Al Al N N Sc Sc N N Al Al N N Sc Sc N N Al Al N N Sc Sc N N Al Al N N Sc Sc N N Al Al N N Sc Sc N N Al Al N N Sc Sc N N Al Al N N Sc Sc N N Al Al N N Sc Sc N N Al Al N N Sc Sc N N Al Al N N Sc Sc N N Al Al N N Sc Sc N N Ge Ni Ni Ge Ni Ni Ge Ni Ni Ge Ni Ni Ge Ni Ni Ge Ni Ni Ge Ni Ni Ge Ni Ni Ge Ni Ni Ge Ni Ni Ge Ni Ni Ge Ni Ni Ge Ni Ni Ge Ni Ni Ge Ni Ni Ge Ni Ni Ge Ni Ni Ge Ni Ni Ge Ni Ni Ge Ni Ni Ge Ni Ni Ge Ni Ni Ge Ni Ni Ge Ni Ni", "substrate_atoms": 96, "positions_from_the_learned_potential_A": [[2.63, 3.69, 7.68], [0.17, 2.23, 7.68], [4.38, 3.84, 7.37], [1.92, 2.08, 7.37], [4.92, 4.91, 8.99], [2.46, 1.0, 8.99], [2.13, 4.82, 9.07], [4.6, 1.1, 9.07], [2.55, 3.89, 10.73], [0.09, 2.03, 10.73], [4.44, 3.8, 10.67], [1.97, 2.11, 10.68], [4.93, 4.88, 12.35], [2.46, 1.04, 12.35], [2.16, 4.83, 12.35], [4.63, 1.09, 12.35], [2.56, 3.9, 14.02], [0.09, 2.01, 14.02], [4.44, 3.78, 14.02], [1.97, 2.13, 14.02], [4.93, 4.88, 15.68], [2.46, 1.04, 15.68], [2.16, 4.83, 15.68], [4.63, 1.09, 15.68], [2.56, 3.9, 17.34], [0.09, 2.01, 17.34], [4.44, 3.78, 17.34], [1.97, 2.13, 17.34], [4.93, 4.88, 19.0], [2.46, 1.04, 19.0], [2.16, 4.83, 19.0], [4.63, 1.09, 19.0], [2.56, 3.9, 20.66], [0.09, 2.01, 20.66], [4.44, 3.78, 20.66], [1.97, 2.13, 20.66], [4.92, 4.8, 22.4], [2.45, 1.06, 22.34], [2.16, 4.75, 22.38], [4.62, 1.1, 22.31], [2.53, 3.85, 24.09], [0.07, 1.95, 24.01], [4.42, 3.73, 24.14], [1.95, 2.06, 24.08], [4.89, 4.79, 25.83], [2.35, 0.81, 25.67], [2.08, 4.91, 25.66], [4.59, 0.83, 25.5], [2.63, 9.6, 7.68], [0.17, 8.14, 7.68], [4.38, 9.75, 7.37], [1.92, 8.0, 7.37], [4.92, 10.83, 8.99], [2.46, 6.92, 8.99], [2.13, 10.73, 9.07], [4.6, 7.02, 9.07], [2.55, 9.81, 10.73], [0.09, 7.94, 10.73], [4.44, 9.72, 10.67], [1.97, 8.03, 10.68], [4.93, 10.79, 12.35], [2.46, 6.95, 12.35], [2.16, 10.75, 12.35], [4.63, 7.0, 12.35], [2.56, 9.82, 14.02], [0.09, 7.93, 14.02], [4.44, 9.7, 14.02], [1.97, 8.05, 14.02], [4.93, 10.79, 15.68], [2.46, 6.95, 15.68], [2.16, 10.75, 15.68], [4.63, 7.0, 15.68], [2.56, 9.82, 17.34], [0.09, 7.93, 17.34], [4.44, 9.7, 17.34], [1.97, 8.05, 17.34], [4.93, 10.79, 19.0], [2.46, 6.95, 19.0], [2.16, 10.75, 19.0], [4.63, 7.0, 19.0], [2.56, 9.82, 20.66], [0.09, 7.93, 20.66], [4.44, 9.7, 20.66], [1.97, 8.05, 20.66], [4.92, 10.81, 22.32], [2.47, 6.86, 22.25], [2.16, 10.76, 22.3], [4.62, 6.91, 22.19], [2.54, 9.74, 23.9], [0.09, 7.87, 23.78], [4.42, 9.63, 23.94], [1.95, 7.98, 23.86], [4.86, 10.59, 25.7], [2.44, 6.95, 25.56], [2.1, 10.57, 25.56], [4.55, 6.73, 25.2], [0.79, 3.49, 40.63], [3.2, 3.49, 40.18], [1.55, 1.52, 39.5], [3.93, 1.52, 39.19], [0.08, 3.49, 38.3], [2.54, 3.49, 37.81], [1.32, 1.52, 37.14], [3.92, 1.52, 36.78], [0.75, 3.49, 35.9], [3.37, 3.49, 35.54], [2.14, 1.53, 34.85], [4.61, 1.53, 34.27], [0.91, 3.49, 33.58], [3.23, 3.5, 33.19], [1.48, 1.52, 32.46], [3.78, 1.54, 32.02], [0.1, 3.5, 31.26], [2.59, 3.49, 30.7], [1.28, 1.56, 30.18], [3.98, 1.51, 29.7], [0.78, 3.42, 28.74], [3.48, 3.39, 28.22], [2.14, 1.55, 28.05], [4.66, 1.45, 27.3], [0.79, 7.43, 40.63], [3.2, 7.43, 40.18], [1.55, 5.46, 39.5], [3.93, 5.46, 39.19], [0.08, 7.43, 38.3], [2.54, 7.43, 37.81], [1.32, 5.46, 37.14], [3.92, 5.46, 36.78], [0.75, 7.44, 35.9], [3.37, 7.43, 35.54], [2.14, 5.47, 34.85], [4.61, 5.47, 34.27], [0.91, 7.43, 33.58], [3.23, 7.44, 33.19], [1.42, 5.44, 32.33], [3.78, 5.45, 31.95], [0.05, 7.45, 31.19], [2.5, 7.21, 30.85], [1.35, 5.4, 29.88], [3.98, 5.39, 29.55], [1.08, 7.49, 28.75], [3.41, 7.35, 28.35], [2.27, 5.22, 27.61], [4.91, 7.71, 26.67], [0.79, 11.38, 40.63], [3.2, 11.38, 40.18], [1.55, 9.4, 39.5], [3.93, 9.4, 39.19], [0.08, 11.38, 38.3], [2.54, 11.38, 37.81], [1.32, 9.41, 37.14], [3.92, 9.4, 36.78], [0.75, 11.38, 35.9], [3.37, 11.37, 35.54], [2.14, 9.41, 34.85], [4.61, 9.41, 34.27], [0.91, 11.37, 33.58], [3.23, 11.39, 33.19], [1.44, 9.39, 32.33], [3.79, 9.41, 32.02], [0.05, 11.41, 31.31], [2.51, 11.44, 30.8], [0.93, 9.49, 30.03], [3.2, 9.25, 29.79], [0.82, 11.52, 28.8], [3.35, 11.39, 28.43], [2.15, 9.6, 27.28], [4.7, 9.49, 28.04]], "relaxed_positions_A": [[2.63, 3.69, 7.68], [0.17, 2.23, 7.68], [4.38, 3.84, 7.37], [1.92, 2.08, 7.37], [4.92, 4.91, 8.99], [2.46, 1.0, 8.99], [2.13, 4.82, 9.07], [4.6, 1.1, 9.07], [2.55, 3.89, 10.73], [0.09, 2.03, 10.73], [4.44, 3.8, 10.67], [1.97, 2.11, 10.68], [4.93, 4.88, 12.35], [2.46, 1.04, 12.35], [2.16, 4.83, 12.35], [4.63, 1.09, 12.35], [2.56, 3.9, 14.02], [0.09, 2.01, 14.02], [4.44, 3.78, 14.02], [1.97, 2.13, 14.02], [4.93, 4.88, 15.68], [2.46, 1.04, 15.68], [2.16, 4.83, 15.68], [4.63, 1.09, 15.68], [2.56, 3.9, 17.34], [0.09, 2.01, 17.34], [4.44, 3.78, 17.34], [1.97, 2.13, 17.34], [4.93, 4.88, 19.0], [2.46, 1.04, 19.0], [2.16, 4.83, 19.0], [4.63, 1.09, 19.0], [2.56, 3.9, 20.66], [0.09, 2.01, 20.66], [4.44, 3.78, 20.66], [1.97, 2.13, 20.66], [4.91, 4.8, 22.41], [2.45, 1.06, 22.34], [2.14, 4.74, 22.38], [4.61, 1.1, 22.31], [2.52, 3.86, 24.1], [0.06, 1.94, 24.01], [4.41, 3.72, 24.15], [1.95, 2.06, 24.09], [4.86, 4.8, 25.83], [2.34, 0.78, 25.66], [2.07, 4.93, 25.66], [4.58, 0.79, 25.47], [2.63, 9.6, 7.68], [0.17, 8.14, 7.68], [4.38, 9.75, 7.37], [1.92, 8.0, 7.37], [4.92, 10.83, 8.99], [2.46, 6.92, 8.99], [2.13, 10.73, 9.07], [4.6, 7.02, 9.07], [2.55, 9.81, 10.73], [0.09, 7.94, 10.73], [4.44, 9.72, 10.67], [1.97, 8.03, 10.68], [4.93, 10.79, 12.35], [2.46, 6.95, 12.35], [2.16, 10.75, 12.35], [4.63, 7.0, 12.35], [2.56, 9.82, 14.02], [0.09, 7.93, 14.02], [4.44, 9.7, 14.02], [1.97, 8.05, 14.02], [4.93, 10.79, 15.68], [2.46, 6.95, 15.68], [2.16, 10.75, 15.68], [4.63, 7.0, 15.68], [2.56, 9.82, 17.34], [0.09, 7.93, 17.34], [4.44, 9.7, 17.34], [1.97, 8.05, 17.34], [4.93, 10.79, 19.0], [2.46, 6.95, 19.0], [2.16, 10.75, 19.0], [4.63, 7.0, 19.0], [2.56, 9.82, 20.66], [0.09, 7.93, 20.66], [4.44, 9.7, 20.66], [1.97, 8.05, 20.66], [4.91, 10.81, 22.33], [2.46, 6.85, 22.25], [2.14, 10.76, 22.31], [4.61, 6.9, 22.19], [2.54, 9.73, 23.89], [0.08, 7.86, 23.77], [4.42, 9.62, 23.92], [1.94, 7.97, 23.86], [4.85, 10.56, 25.69], [2.41, 6.98, 25.57], [2.1, 10.53, 25.56], [4.52, 6.75, 25.2], [0.83, 3.49, 40.65], [3.24, 3.49, 40.2], [1.58, 1.52, 39.52], [3.96, 1.52, 39.21], [0.11, 3.49, 38.32], [2.57, 3.49, 37.82], [1.35, 1.52, 37.15], [3.95, 1.51, 36.8], [0.78, 3.49, 35.92], [3.4, 3.49, 35.55], [2.17, 1.52, 34.87], [4.64, 1.52, 34.28], [0.94, 3.49, 33.6], [3.26, 3.5, 33.2], [1.5, 1.53, 32.46], [3.8, 1.54, 32.02], [0.14, 3.5, 31.29], [2.61, 3.49, 30.7], [1.3, 1.57, 30.18], [3.99, 1.53, 29.71], [0.77, 3.42, 28.74], [3.47, 3.35, 28.19], [2.12, 1.53, 28.04], [4.66, 1.39, 27.28], [0.83, 7.43, 40.65], [3.24, 7.43, 40.2], [1.58, 5.46, 39.52], [3.96, 5.46, 39.21], [0.11, 7.43, 38.32], [2.57, 7.43, 37.82], [1.35, 5.46, 37.15], [3.95, 5.46, 36.8], [0.78, 7.44, 35.92], [3.4, 7.43, 35.55], [2.17, 5.47, 34.87], [4.64, 5.47, 34.28], [0.94, 7.43, 33.6], [3.26, 7.44, 33.2], [1.46, 5.44, 32.35], [3.81, 5.45, 31.95], [0.11, 7.44, 31.25], [2.56, 7.2, 30.8], [1.35, 5.39, 29.9], [3.98, 5.33, 29.53], [1.08, 7.47, 28.76], [3.4, 7.35, 28.41], [2.25, 5.21, 27.62], [4.88, 7.66, 26.71], [0.83, 11.38, 40.65], [3.24, 11.38, 40.2], [1.58, 9.4, 39.52], [3.96, 9.4, 39.21], [0.11, 11.38, 38.32], [2.57, 11.38, 37.82], [1.35, 9.41, 37.15], [3.95, 9.4, 36.8], [0.78, 11.38, 35.92], [3.4, 11.37, 35.55], [2.17, 9.41, 34.87], [4.64, 9.41, 34.28], [0.94, 11.37, 33.6], [3.26, 11.39, 33.2], [1.48, 9.4, 32.32], [3.82, 9.4, 32.03], [0.08, 11.39, 31.33], [2.52, 11.46, 30.82], [0.93, 9.46, 30.04], [3.2, 9.3, 29.79], [0.83, 11.5, 28.83], [3.36, 11.39, 28.44], [2.18, 9.58, 27.28], [4.72, 9.48, 28.04]], "largest_force_eV_per_A": 0.011}, "notes_on_the_results": {"warnings": ["Alone, the slab of ScAlN₂ has states deep in its gap, as a face that isn't fully reconstructed does. Its bare levels, the dipole and the work may therefore be far from a real surface's, and so may the line-up where the crystals hardly bond.", "The joined cell has rearranged, moving an atom of Ni in Ni₂Ge by 2.3 Å, and another search could end elsewhere."]}, "run_times": ["structure search with the learned potential PET-MAD and D3 (168 atoms): 452 s on 16 vCPUs (AMD EPYC).", "r²SCAN+rVV10 potentials and edges of a bulk crystal in our DFT code (8 atoms): 4 s on 16 vCPUs (AMD EPYC).", "HSE06 band edges of a bulk crystal in our DFT code (8 atoms): 5 s on 16 vCPUs (AMD EPYC).", "r²SCAN+rVV10 relaxation of a slab in our DFT code, 7 runs (72 to 168 atoms): 88 to 1,063 s each on 16 vCPUs (AMD EPYC, Intel Xeon).", "r²SCAN+rVV10 single point of a slab in our DFT code, 3 runs (168 atoms): 308 to 544 s each on 60 vCPUs (AMD EPYC, Intel Xeon).", "r²SCAN+rVV10 single point of a slab in our DFT code, 4 runs (72 to 96 atoms): 98 to 252 s each on 16 vCPUs (AMD EPYC, Intel Xeon)."]}